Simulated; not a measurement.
{"material": "P6₃/mmc InGaO₃(0001) on R3m InSe(0001)", "family": "junctions of semiconductors and insulators", "design": {"substrate": "InSe R3m", "film": "InGaO3", "fit": 1}, "method": "One abrupt interface between two stoichiometric slabs in vacuum, at 0 K, with the film strained to the substrate. Indices are on the axes of each space group's standard setting. Each crystal was relaxed beforehand in r²SCAN+rVV10 in VASP. The learned potential PET-MAD ranked its faces and endings, and with D3 chose the arrangement, and but for magnetic metals and some other magnets set the film's thinning and inner displacements and each slab's far face, which DFT holds as they are. r²SCAN+rVV10 in our DFT code (PAW, 480 eV, dipole correction) relaxed up to 6 Å on each side of the interface, and the same atoms of each slab alone, for up to three pairs of endings. The values are those of the pair with the highest work of separation less the cost of its two cuts, which is the potential's less what the bare slabs gain in DFT. Band edges are those of the unstrained bulk crystals in HSE06, plus any spin–orbit shift from r²SCAN in VASP, lined up by the atoms' potentials in each slab's middle, and followed to the interface along any field there.", "check_against_measurements": {"summary": "The valence offsets were compared with published measurements on 103 pairs, whatever face was measured, and the conduction offsets on 40, many of them derived from measured gaps. They were 0.91 and 0.93 eV off (root mean square). Half of the valence offsets were within 0.38 eV, but 19 missed by over 1 eV, and the worst by 3.9 eV. Sorted afterwards, those with a face that is said to be made neutral by a partly filled plane, or with a warning of a field, did no better than predicting no change, and those with a gap of over 6 eV were about 1.2 eV off. The work and the dipole are unchecked. About a fifth of the library was added after this comparison: most of its magnets, ordered alloys and semimetals, every crystal of over 24 atoms, and those with Pr, Nd or a noble gas.", "properties": {"valence offset": {"bar": "missed, with a mean error in a change of 0.92 eV, against a bar of 0.35 and 1.76 for predicting no change", "least_change_taken_as_resolved": "0.95 eV"}, "conduction offset": {"bar": "missed, with a mean error in a change of 0.70 eV, against a bar of 0.35 and 1.42 for predicting no change", "least_change_taken_as_resolved": "0.95 eV"}}}, "known_limit": "Our DFT code often warns that a k-mesh, which is shifted off Γ, lacks the crystal's symmetry. For 107 bulk crystals with that warning, the HSE06 gaps were within 0.1 eV of VASP's. Its effect on the slabs is untested.", "warnings": ["Nothing tests how far the two crystals would react in time, or whether this interface could be grown. Other faces, endings or oxygen contents can give very different values."], "caution": "Some of these results are doubtful; see the notes after them.", "substrate": {"formula": "InSe", "space_group": "R3m", "lattice_lengths_A": [4.022, 4.022, 25.297], "face": "(0001)", "cells_in_the_ending": 1, "outer_planes_before_relaxing": "Se, In at 1.3 Å", "on_the_relaxed_bare_face": "each element's outermost atom lies at a depth of 0.0 Å for Se and 1.3 Å for In", "hse06_gap_eV": 1.12, "r2scan_rvv10_gap_without_spin_orbit_coupling_eV": 0.8, "spin_orbit_coupling_included": true, "bare_ionisation_energy_eV": 5.68, "bare_electron_affinity_eV": 4.55}, "film": {"formula": "InGaO3", "space_group": "P6_3/mmc", "lattice_lengths_A": [3.322, 3.322, 12.027], "face": "(0001)", "cells_in_the_ending": 2, "outer_planes_before_relaxing": "GaO, O₂ at 2.0 Å", "on_the_relaxed_bare_face": "each element's outermost atom lies at a depth of 0.0 Å for O, 0.6 Å for Ga and 3.4 Å for In", "note": "The lattice lengths are the unstrained crystal's, and the bare levels the strained film's.", "hse06_gap_eV": 3.3, "r2scan_rvv10_gap_without_spin_orbit_coupling_eV": 2.19, "spin_orbit_coupling_included": true, "bare_ionisation_energy_eV": 7.61, "bare_electron_affinity_eV": 4.31}, "fit": "4 cells of InGaO₃(0001) on 3 of InSe(0001), with [2-1-10] along [10-10], in 42.0 Å² and 96 atoms; the film is strained by +4.9% and +4.9% in the plane and −4.5% along its normal", "values": {"valence_offset_eV": -1.33, "conduction_offset_eV": 0.84, "work_of_separation_J_per_m2": 0.29, "shortest_distance_across_A": 3.04, "interface_dipole_eV": 0.6, "alignment": "straddling (type I), with the lower conduction edge in InSe and the higher valence edge in InSe"}, "standard_errors": {}, "definitions": {"valence_offset_eV": "The film's valence edge less the substrate's.", "conduction_offset_eV": "The film's conduction edge less the substrate's.", "work_of_separation_J_per_m2": "The energy to part the interface into two relaxed slabs, with the film still strained.", "shortest_distance_across_A": "The shortest distance between an atom of the substrate and one of the film.", "interface_dipole_eV": "How far joining raises the film's levels against the substrate's, from where a common vacuum level puts them."}, "search": ["the learned potential PET-MAD, with D3's dispersion, relaxed 32 placings, and has a work of separation of 0.28 J/m² for this one", "InSe ends, before relaxing and in one cell of its face, in Se, In at 1.3 Å", "InGaO₃(0001) is made neutral by a partly filled outer plane, and ends, before relaxing and in 2 cells of its face, in GaO, O₂ at 2.0 Å"], "other_endings": [], "bonding": "shortest distance across 3.04 Å (O–Se, the film's atom first); contacts within 1.17 times their covalent radii and 0.7 Å of both atoms' shortest: none", "structure": {"cell_A": [[0.0, 6.966, 0.0], [-6.033, -3.483, 0.0], [0.0, 0.0, 56.0]], "symbols": "Se In In Se Se In In Se Se In In Se Se In In Se Se In In Se Se In In Se Se In In Se Se In In Se Se In In Se Ga O O O In In O O Ga O Ga O O O In In O O Ga O Ga O O O In In O O O Ga Ga O O O In In O O Ga O Ga O O O In In O O Ga O Ga O O O In In O O O Ga", "substrate_atoms": 36, "positions_from_the_learned_potential_A": [[-2.01, 3.49, 6.51], [-4.02, 2.33, 7.78], [-4.02, 2.32, 10.58], [-0.0, 0.0, 11.85], [-4.02, 2.32, 14.95], [-2.01, 1.16, 16.22], [-2.01, 1.16, 19.01], [-4.02, 2.32, 20.28], [-2.01, 1.16, 23.38], [-4.03, -0.0, 24.64], [-6.0, 3.43, 27.45], [-2.03, 1.12, 28.6], [-4.02, 0.01, 6.51], [-6.03, -1.15, 7.78], [-0.0, 2.32, 10.58], [-2.01, 3.48, 11.85], [-0.0, 2.32, 14.95], [-4.02, -2.32, 16.22], [-4.02, -2.32, 19.01], [0.0, 2.32, 20.28], [-4.02, -2.32, 23.38], [-6.03, 3.48, 24.65], [-2.02, 3.48, 27.46], [-4.03, 4.61, 28.75], [-6.03, -3.48, 6.51], [-2.01, -1.15, 7.78], [-2.01, -1.16, 10.58], [-4.02, 0.0, 11.85], [-2.01, -1.16, 14.95], [-6.03, 1.16, 16.22], [0.0, 4.64, 19.01], [-2.01, -1.16, 20.28], [-0.0, 4.64, 23.38], [-2.01, 3.49, 24.66], [-4.05, -0.07, 27.43], [-6.02, 1.13, 28.71], [-3.26, 2.88, 48.87], [-3.3, 1.14, 49.49], [-5.98, 1.14, 46.92], [-3.03, 2.88, 47.07], [-0.91, 6.36, 46.04], [-4.04, 1.14, 45.94], [-4.95, -0.6, 45.01], [-2.02, 1.14, 45.07], [-5.0, -0.6, 43.14], [-0.98, 6.36, 43.14], [-1.98, 1.14, 43.14], [-3.99, 1.14, 43.14], [-5.0, -0.6, 41.23], [-1.98, 1.14, 41.23], [-0.98, 6.36, 40.26], [-3.99, 1.14, 40.26], [-6.0, 1.14, 39.3], [-2.99, 2.88, 39.3], [-6.0, 1.14, 37.39], [-0.98, 6.36, 37.39], [-2.99, 2.88, 37.39], [-3.99, 1.14, 37.39], [-0.01, 4.62, 35.52], [-2.95, 2.88, 35.46], [-0.93, 6.37, 34.6], [-4.06, 1.14, 34.48], [-5.03, -0.6, 33.6], [-1.94, 1.14, 33.45], [-1.57, -0.62, 31.06], [-1.67, 1.14, 31.65], [-3.26, -0.6, 48.87], [-3.3, 4.62, 49.49], [-5.98, -2.34, 46.92], [-3.03, -0.6, 47.07], [-0.91, 2.88, 46.04], [-4.04, 4.62, 45.94], [-4.95, 2.88, 45.01], [-2.02, 4.62, 45.07], [-5.0, 2.88, 43.14], [-0.98, 2.88, 43.14], [-1.98, 4.62, 43.14], [-3.99, 4.62, 43.14], [-5.0, 2.88, 41.23], [-1.98, 4.62, 41.23], [-0.98, 2.88, 40.26], [-3.99, 4.62, 40.26], [-6.0, -2.34, 39.3], [-2.99, -0.6, 39.3], [-6.0, -2.34, 37.39], [-0.98, 2.88, 37.39], [-2.99, -0.6, 37.39], [-3.99, 4.62, 37.39], [-0.02, 1.14, 35.51], [-2.95, -0.6, 35.46], [-0.93, 2.88, 34.6], [-4.06, -2.34, 34.48], [-5.03, 2.88, 33.6], [-1.93, 4.62, 33.48], [-1.58, 2.9, 31.06], [-1.63, 4.62, 31.69]], "relaxed_positions_A": [[-2.01, 3.49, 6.51], [-4.02, 2.33, 7.78], [-4.02, 2.32, 10.58], [0.0, 0.0, 11.85], [-4.02, 2.32, 14.95], [-2.01, 1.16, 16.22], [-2.01, 1.16, 19.01], [-4.02, 2.32, 20.28], [-2.01, 1.16, 23.38], [-4.03, -0.01, 24.64], [-6.0, 3.44, 27.45], [-2.03, 1.13, 28.61], [-4.02, 0.01, 6.51], [-6.03, -1.15, 7.78], [0.0, 2.32, 10.58], [-2.01, 3.48, 11.85], [0.0, 2.32, 14.95], [-4.02, -2.32, 16.22], [-4.02, -2.32, 19.01], [0.0, 2.32, 20.28], [-4.02, -2.32, 23.38], [-6.03, 3.48, 24.66], [-2.02, 3.5, 27.46], [-4.03, 4.62, 28.77], [-6.03, -3.48, 6.51], [-2.01, -1.15, 7.78], [-2.01, -1.16, 10.58], [-4.02, 0.0, 11.85], [-2.01, -1.16, 14.95], [-6.03, 1.16, 16.22], [0.0, 4.64, 19.01], [-2.01, -1.16, 20.28], [0.0, 4.64, 23.38], [-2.01, 3.49, 24.66], [-4.05, -0.07, 27.43], [-6.02, 1.14, 28.72], [-3.26, 2.88, 48.84], [-3.31, 1.14, 49.46], [-5.98, 1.14, 46.9], [-3.03, 2.88, 47.04], [-0.91, 6.37, 46.02], [-4.04, 1.14, 45.91], [-4.96, -0.6, 44.98], [-2.02, 1.14, 45.04], [-5.0, -0.6, 43.11], [-0.98, 6.36, 43.11], [-1.99, 1.14, 43.11], [-4.0, 1.14, 43.11], [-5.0, -0.6, 41.2], [-1.99, 1.14, 41.2], [-0.98, 6.37, 40.24], [-4.0, 1.14, 40.24], [-6.01, 1.14, 39.27], [-2.99, 2.88, 39.27], [-6.01, 1.14, 37.36], [-0.98, 6.37, 37.36], [-2.99, 2.88, 37.36], [-4.0, 1.14, 37.36], [-0.02, 4.62, 35.49], [-2.96, 2.88, 35.43], [-0.94, 6.37, 34.58], [-4.06, 1.14, 34.46], [-5.04, -0.6, 33.57], [-1.94, 1.14, 33.43], [-1.56, -0.61, 31.05], [-1.66, 1.14, 31.64], [-3.26, -0.6, 48.84], [-3.31, 4.62, 49.46], [-5.98, -2.34, 46.9], [-3.03, -0.6, 47.04], [-0.91, 2.88, 46.02], [-4.04, 4.62, 45.91], [-4.96, 2.88, 44.98], [-2.02, 4.62, 45.04], [-5.0, 2.88, 43.11], [-0.98, 2.88, 43.11], [-1.99, 4.62, 43.11], [-4.0, 4.62, 43.11], [-5.0, 2.88, 41.2], [-1.99, 4.62, 41.2], [-0.98, 2.88, 40.24], [-4.0, 4.62, 40.24], [-6.01, -2.34, 39.27], [-2.99, -0.6, 39.27], [-6.01, -2.34, 37.36], [-0.98, 2.88, 37.36], [-2.99, -0.6, 37.36], [-4.0, 4.62, 37.36], [-0.02, 1.14, 35.49], [-2.96, -0.6, 35.43], [-0.94, 2.88, 34.58], [-4.07, -2.34, 34.46], [-5.03, 2.88, 33.57], [-1.94, 4.63, 33.46], [-1.56, 2.9, 31.06], [-1.61, 4.63, 31.68]], "largest_force_eV_per_A": 0.019}, "notes_on_the_results": {"warnings": ["In the slab of InGaO₃, the elements' potentials have shifted from the bulk's by amounts that differ by 0.36 eV, and their mean places its edges.", "InGaO₃'s bare levels, and so the dipole, are those of its partly filled plane, and may be far from a real surface's. So may the line-up, where the crystals hardly bond."]}, "run_times": ["structure search with the learned potential PET-MAD and D3 (96 atoms): 201 s on 16 vCPUs (AMD EPYC).", "r²SCAN+rVV10 potentials and edges of a bulk crystal in our DFT code, 2 runs (4 to 10 atoms): 6 to 8 s each on 16 vCPUs (AMD EPYC, Intel Xeon).", "HSE06 band edges of a bulk crystal in our DFT code, 2 runs (4 to 10 atoms): 8 to 13 s each on 16 vCPUs (AMD EPYC).", "r²SCAN+rVV10 relaxation of a slab in our DFT code, 3 runs (36 to 96 atoms): 31 to 333 s each on 16 vCPUs (AMD EPYC, Intel Xeon).", "r²SCAN+rVV10 single point of a slab in our DFT code, 3 runs (36 to 96 atoms): 22 to 140 s each on 16 vCPUs (AMD EPYC)."]}